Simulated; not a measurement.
{"formula": "PtGeAs", "space_group": "Pbca", "property": "orbital make-up of the electronic states", "method": {"name": "r²SCAN, with Löwdin's projections of the states", "program": "our DFT code", "known_error": "In our tests on 61 crystals, our DFT code and VASP agreed within 0.05 eV on a centre and 1 point on a share nine times in ten, but another choice of orbitals often changes a share by 10 to 60% of itself, and typically moves a centre by 0.1 eV, or by 0.3 for an early metal's d and 0.7 for a metal's p."}, "notes": ["Our DFT code projects the states on free atoms' orbitals, made orthogonal by Löwdin's method, and our own script averages over energy, so counts and shares are approximate.", "A shell's centre is the mean energy of the middle 80% of its filled states, over all its element's atoms, and its marks are the means around their 10% and 90% points. Its count includes its share of the bonds, so a formally empty shell has one too.", "Energies are from the valence-band top, and states are counted down to −12 eV, or −17 for Ge 4s, Ge 4p, As 4s and As 4p. A shell may have gaps between its marks, so its centre is a mean and needn't be a level. Weight in a distant band can pull a mark far out, and the centre too.", "The shares of the highest filled and the lowest empty state are means over any states that are degenerate with them. Those within 0.3 eV can differ, since a flatter band nearby can outweigh that state.", "The rest of the states lies in shells that aren't named, such as most elements' outer s, or in no orbital, as between the atoms. Most metals' empty p shells aren't projected on, so their neighbours' counts and shares take in part of that weight.", "These states are calculated without spin–orbit coupling, which would split Pt 5d."], "caution": "The crystal's structure or ground state is in some doubt; see the notes after the results.", "values": {"filled_shells": {"Pt 5d": {"electrons_per_atom": 8.8, "centre_eV": -4.31, "lower_mark_eV": -6.5, "upper_mark_eV": -2.5}, "Ge 4s": {"electrons_per_atom": 1.5, "centre_eV": -8.7, "lower_mark_eV": -12.0, "upper_mark_eV": -3.1}, "Ge 4p": {"electrons_per_atom": 2.5, "centre_eV": -3.98, "lower_mark_eV": null, "upper_mark_eV": -1.0}, "As 4s": {"electrons_per_atom": 1.7, "centre_eV": -11.26, "lower_mark_eV": -13.0, "upper_mark_eV": -5.3}, "As 4p": {"electrons_per_atom": 3.4, "centre_eV": -3.68, "lower_mark_eV": -7.4, "upper_mark_eV": -1.0}}, "shares_within_0.3_eV_of_the_valence_band_top_percent": {"As 4p": 42, "Ge 4p": 34, "Pt 5d": 13, "Ge 4s": 4, "As 4s": 1, "the rest": 7}, "shares_within_0.3_eV_of_the_conduction_band_bottom_percent": {"As 4p": 28, "Pt 5d": 28, "Ge 4p": 23, "As 4s": 9, "Ge 4s": 6, "the rest": 6}, "shares_of_the_highest_filled_state_percent": {"Ge 4p": 42, "As 4p": 33, "Pt 5d": 12, "Ge 4s": 5, "the rest": 7}, "shares_of_the_lowest_empty_state_percent": {"As 4p": 40, "Pt 5d": 29, "Ge 4p": 13, "As 4s": 6, "Ge 4s": 6, "the rest": 6}}, "structure": {"cell": {"a": 6.209, "b": 6.229, "c": 11.161}, "sites": [["Pt", "8c", 0.004, 0.1143, 0.1171], ["Ge", "8c", 0.137, 0.2464, 0.4207], ["As", "8c", 0.1187, 0.0041, 0.6734]], "relaxed_in": "r²SCAN", "starting_structure": "a guess, made by putting other elements into another crystal's structure, and relaxing or resizing it with learned potentials"}, "ground_state": {"method": "r²SCAN", "program": "our DFT code", "energy_above_hull_meV_per_atom": 0, "magnetic_order": "none"}, "notes_on_the_results": {"notes": ["Part of Ge 4p lies far down, among the s bands, which pull its lower mark down to −9.2 eV, so that isn't given as a value.", "The remaining notes are on the crystal's structure and ground state.", "The ground state's band edges weren't searched for again with spin–orbit coupling, so its gap with that may be too wide.", "In r²SCAN, a gap as narrow as this crystal's is often half the real one, or less."]}, "run_times": {"this_property": ["Our DFT code, r²SCAN single point with density of states (24 atoms, 75 k-points, 405-point k-mesh for the density of states): 44 s on 16 vCPUs (AMD EPYC)."]}}